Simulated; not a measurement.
{"formula": "BiCm3O3", "space_group": "C2/m", "property": "effective masses", "method": {"name": "r²SCAN without spin–orbit coupling or phonons, as the bare bands' conductivity masses, averaged over each edge's carriers at 300 K", "program": "The DFT code and BoltzTraP2 26.3.1", "known_error": "We have no test on magnets or on f bands, whose masses depend strongly on the functional."}, "notes": ["A carrier's mass is the harmonic mean over directions.", "The distance to the next band is the least at one k-point, among the states within 0.1 eV of the edge.", "The moments are held in their order, which a real crystal may have lost at 300 K. Another order, even of nearly the same energy, can halve or double a heavy mass.", "In reality an actinide's 5f bands are much changed by spin–orbit coupling and by correlation, which are left out, so the figures for any edge that is made of them are only a rough guide.", "The remaining notes are on the crystal's structure and ground state.", "Nearly all the compounds of Cm from which the hull is built are copies of like elements' compounds, so a missing competing phase is likelier than usual.", "The ground state's band edges weren't searched for again with spin–orbit coupling, so its gap with that may be too wide. The ground state's two gaps alone don't show whether spin–orbit coupling has inverted the bands.", "With spin–orbit coupling a gap in r²SCAN is usually too narrow, unless the bands are inverted, so it needn't be nearer the real one than the gap without.", "r²SCAN can choose the wrong magnetic order, or give one to a crystal that really has none."], "caution": "The crystal's structure or ground state is in some doubt; see the notes after the results.", "values": {"electron_mass_mₑ": 0.3, "electron_masses_by_direction_mₑ": {"along b": 0.21, "at 6° from the normal to the ab plane": 0.3, "at 6° from a": 0.51}, "electron_density_of_states_mass_mₑ": 0.27, "effective_density_of_conduction_states_at_300_K_per_cm3": 3.4e+18, "distance_to_the_next_conduction_band_of_its_spin_eV": 0.22, "hole_mass_mₑ": 0.33, "hole_masses_by_direction_mₑ": {"along b": 0.11, "at 5° from [101]": 5.7, "at 3° from [10−1]": 9.4}, "hole_density_of_states_mass_mₑ": 1.9, "effective_density_of_valence_states_at_300_K_per_cm3": 6.5e+19, "distance_to_the_next_valence_band_of_its_spin_eV": 0.01}, "structure": {"cell": {"a": 13.545, "b": 4.002, "c": 12.071, "beta": 118.85}, "sites": [["Bi", "4i", 0.1221, 0, 0.1809], ["Cm", "4i", 0.1521, 0, 0.7042], ["Cm", "4i", 0.371, 0, 0.5996], ["Cm", "4i", 0.3801, 0, 0.0586], ["O", "4i", 0.1593, 0, 0.511], ["O", "4i", 0.1903, 0, 0.9101], ["O", "4i", 0.437, 0, 0.2988]], "relaxed_in": "r²SCAN", "starting_structure": "a guess, made by putting other elements into another crystal's structure, with its cell estimated from like compounds, by learned potentials and a fit to DFT's volumes"}, "ground_state": {"method": "r²SCAN", "program": "dft", "energy_above_hull_meV_per_atom": 0, "magnetic_order": "antiferromagnetic"}, "notes_on_the_results": {"notes": ["The magnetic cell is twice as large as the crystal's primitive cell. That folds the bands, so the next band can be the same one, brought from another wavevector.", "The remaining notes are on the crystal's structure and ground state.", "In r²SCAN, a gap as narrow as this crystal's is often half the real one, or less."]}, "run_times": {"this_property": ["r²SCAN single point with band energies, 9 runs (28 atoms, 80 k-points, spin-polarised): from 90 s (bands at 1 k-point) to 8.7 min (bands at 160 k-points) on 16 vCPUs (Intel Xeon), summing to 50 min.", "BoltzTraP2, band interpolation and Boltzmann transport (28 atoms, 14 bands, 631 irreducible k-points): 31 s on 4 vCPUs (AMD EPYC).", "Together these used 13 vCPU-hours."]}}